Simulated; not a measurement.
{"material": "Fm-3m NdSe(100) on P-3m1 CaCd₂P₂(10-11)", "family": "metals on semiconductors and insulators", "design": {"substrate": "CaCd2P2", "film": "NdSe", "fit": 1}, "method": "One abrupt interface between two stoichiometric slabs in vacuum, at 0 K, with the film strained to the substrate. Indices are on the axes of each space group's standard setting. Each crystal was relaxed beforehand in r²SCAN+rVV10 in VASP. The learned potential PET-MAD ranked its faces and endings, and with D3 chose the arrangement, and but for magnetic metals and some other magnets set the film's thinning and inner displacements and each slab's far face, which DFT holds as they are. r²SCAN+rVV10 in our DFT code (PAW, 480 eV, dipole correction) relaxed up to 6 Å on each side of the interface, and the same atoms of each slab alone, for up to three pairs of endings. The values are those of the pair with the highest work of separation less the cost of its two cuts, which is the potential's less what the bare slabs gain in DFT. Band edges are those of the unstrained bulk crystals in HSE06, plus any spin–orbit shift from r²SCAN in VASP, lined up by the atoms' potentials in each slab's middle, and followed to the interface along any field there.", "check_against_measurements": {"summary": "The barriers were compared with published measurements on 249 pairs, whatever face was measured and with a pair's two barriers related by its measured gap, and were 0.45 eV off for electrons and 0.53 for holes (root mean square), with the largest misses on wide gaps. Their differences between two substrates under one metal beat predicting none, though for electrons only narrowly without the gaps of over 5 eV, but those between two metals on one substrate didn't: they were 0.44 eV off against 0.38, though 70% of those measured at 0.2 eV or more had the right sign. The works were compared with those of 62 pairs, mostly from liquid drops on ceramics or glass and then raised by 28% (the median by which the solid metals' calculated surface energies exceed their liquids' measured surface tensions), and were 0.76 J/m² too high on average, most of all on nitrides, SiC and diamond, and their differences were worse than predicting none (1.04 against 0.54 J/m²). The dipole is unchecked. Where two metals' barriers were calculated to differ by 0.65 eV or more, the measured difference was typically a third of that, so a ranking of metals is the calculation's, and may not hold in real contacts. The 25 electron barriers that were calculated at 0.6 eV or less, with 1.5 eV or more for holes, were 0.5 eV too low on average. About a fifth of the library was added after this comparison: most of its magnets, ordered alloys and semimetals, every crystal of over 24 atoms, and those with Pr, Nd or a noble gas. Eleven electron barriers with those metals, seven of them Cr's, were then 0.77 eV off, or 0.43 without Cr on BN, which was 2.2 eV too low. Three more were stopped unfinished.", "properties": {"electron barrier": {"bar": "missed, with an error in a change of substrate of 0.63 eV, against a bar of 0.40 and 1.31 for predicting no change", "least_change_taken_as_resolved": "0.65 eV"}, "hole barrier": {"bar": "missed, with an error in a change of substrate of 0.80 eV, against a bar of 0.40 and 1.71 for predicting no change", "least_change_taken_as_resolved": "0.8 eV"}}, "failed": {"a barrier's change between two metals on one substrate": "an error of 0.44 eV, against a bar of 0.40 and 0.38 for predicting no change", "work of separation": "an error in a change of 1.04 J/m², against a bar of 0.45 and 0.54 for predicting no change"}}, "warnings": ["The 4f electrons of Nd are held in the core, as for a trivalent atom, by pslibrary's PAW files with an added f projector that was set by agreement with VASP.", "Nothing tests how far the two crystals would react in time, or whether this interface could be grown. Other faces, endings or oxygen contents can give very different values."], "caution": "Some of these results are doubtful; see the notes after them.", "substrate": {"formula": "CaCd2P2", "space_group": "P-3m1", "lattice_lengths_A": [4.277, 4.277, 7.011], "face": "(10-11)", "cells_in_the_ending": 1, "outer_planes_before_relaxing": "Cd, P at 0.7 Å, Ca at 1.0 Å, P at 1.3 Å", "on_the_relaxed_bare_face": "each element's outermost atom lies at a depth of 0.0 Å for Cd, 0.2 Å for P and 0.6 Å for Ca", "hse06_gap_eV": 1.62, "r2scan_rvv10_gap_without_spin_orbit_coupling_eV": 1.33, "spin_orbit_coupling_included": true, "bare_ionisation_energy_eV": 4.32, "bare_electron_affinity_eV": 2.71}, "film": {"formula": "NdSe", "space_group": "Fm-3m", "lattice_lengths_A": [5.956, 5.956, 5.956], "face": "(100)", "cells_in_the_ending": 1, "outer_planes_before_relaxing": "NdSe, NdSe at 3.0 Å", "on_the_relaxed_bare_face": "each element's outermost atom lies at a depth of 0.0 Å for Se and 0.4 Å for Nd", "note": "The lattice lengths are the unstrained crystal's, and the bare levels the strained film's.", "bare_work_function_eV": 2.67}, "fit": "8 cells of NdSe(100) on 4 of CaCd₂P₂(10-11), with [01-1] along [2-1-1-3], in 135.7 Å² and 204 atoms; the film is strained by −1.1% and −3.3% in the plane and +0.6% along its normal", "values": {"electron_barrier_eV": 0.17, "hole_barrier_eV": 1.45, "work_of_separation_J_per_m2": 0.81, "shortest_distance_across_A": 2.81, "interface_dipole_eV": -0.21}, "standard_errors": {}, "definitions": {"electron_barrier_eV": "The substrate's conduction edge less the Fermi level.", "hole_barrier_eV": "The Fermi level less the substrate's valence edge.", "work_of_separation_J_per_m2": "The energy to part the interface into two relaxed slabs, with the film still strained.", "shortest_distance_across_A": "The shortest distance between an atom of the substrate and one of the film.", "interface_dipole_eV": "How far joining raises the film's levels against the substrate's, from where a common vacuum level puts them."}, "search": ["the learned potential PET-MAD, with D3's dispersion, relaxed 32 placings, and has a work of separation of 0.93 J/m² for this one", "CaCd₂P₂ ends, before relaxing and in one cell of its face, in Cd, P at 0.7 Å, Ca at 1.0 Å, P at 1.3 Å", "NdSe ends, before relaxing and in one cell of its face, in NdSe, NdSe at 3.0 Å", "the potential has no spin, and was given La in place of Nd"], "other_endings": [], "bonding": "shortest distance across 2.81 Å (Se–Cd, the film's atom first); contacts within 1.17 times their covalent radii and 0.7 Å of both atoms' shortest: Se–Cd 2.2 per nm² at 2.81–2.99 Å, Se–Ca 1.5 per nm² at 3.00–3.03 Å, Nd–P 5.9 per nm² at 3.03–3.53 Å, Nd–Cd 2.9 per nm² at 3.05–3.61 Å, Nd–Ca 2.2 per nm² at 3.72–3.88 Å", "structure": {"cell_A": [[2.139, 7.929, 0.0], [-14.971, 7.929, 0.0], [0.0, 0.0, 46.08]], "symbols": "Cd P Ca P Cd Cd P Ca P Cd Cd P Ca P Cd Cd P Ca P Cd Cd P Ca P Cd Cd P Ca P Cd Cd P Ca P Cd Cd P Ca P Cd Cd P Ca P Cd Cd P Ca P Cd Cd P Ca P Cd Cd P Ca P Cd Cd P Ca P Cd Cd P Ca P Cd Cd P Ca P Cd Cd P Ca P Cd Cd P Ca P Cd Cd P Ca P Cd Cd P Ca P Cd Cd P Ca P Cd Cd P Ca P Cd Cd P Ca P Cd Cd P Ca P Cd Cd P Ca P Cd Cd P Ca P Cd Cd P Ca P Cd Cd P Ca P Cd Cd P Ca P Cd Nd Se Nd Se Nd Se Nd Se Nd Se Nd Se Nd Se Nd Se Nd Se Nd Se Nd Se Nd Se Nd Se Nd Se Nd Se Nd Se Nd Se Nd Se Nd Se Nd Se Nd Se Nd Se Nd Se Nd Se Nd Se Nd Se Nd Se Nd Se Nd Se Nd Se Nd Se Nd Se", "substrate_atoms": 140, "positions_from_the_learned_potential_A": [[-10.69, 10.01, 6.6], [-8.55, 11.4, 6.79], [-10.7, 13.43, 7.23], [-10.7, 7.53, 7.38], [-8.56, 8.71, 8.27], [-8.55, 11.71, 9.38], [-10.69, 13.05, 10.14], [-10.69, 7.19, 10.44], [-8.56, 9.28, 10.78], [-10.69, 10.61, 11.43], [-10.69, 13.47, 12.71], [-10.69, 6.87, 13.4], [-8.55, 8.94, 13.71], [-10.69, 11.0, 14.01], [-8.55, 12.34, 14.7], [-10.69, 7.27, 15.99], [-8.55, 8.6, 16.68], [-10.69, 10.67, 16.98], [-8.55, 12.73, 17.29], [-10.69, 14.07, 17.98], [-8.55, 9.0, 19.26], [-10.69, 10.34, 19.95], [-8.55, 12.4, 20.26], [-10.69, 14.46, 20.57], [-10.69, 7.87, 21.26], [-10.69, 10.73, 22.54], [-8.55, 12.09, 23.24], [-10.7, 14.15, 23.5], [-10.66, 8.3, 23.83], [-8.49, 9.66, 24.47], [-8.5, 12.78, 25.71], [-10.72, 13.96, 26.66], [-10.55, 8.08, 26.63], [-8.38, 10.16, 27.05], [-10.51, 11.46, 27.41], [-6.41, 10.01, 6.6], [-6.41, 3.47, 6.79], [-8.56, 5.5, 7.23], [-6.42, 7.53, 7.38], [-4.28, 8.71, 8.27], [-6.42, 3.78, 9.38], [-8.55, 5.12, 10.14], [-6.42, 7.19, 10.44], [-4.28, 9.28, 10.78], [-6.42, 10.61, 11.43], [-8.55, 5.54, 12.71], [-6.42, 6.87, 13.4], [-4.28, 8.94, 13.71], [-6.42, 11.0, 14.01], [-6.42, 4.41, 14.7], [-6.42, 7.27, 15.99], [-4.28, 8.6, 16.68], [-6.42, 10.67, 16.98], [-6.42, 4.8, 17.29], [-8.55, 6.14, 17.98], [-4.28, 9.0, 19.26], [-6.42, 10.34, 19.95], [-6.42, 4.47, 20.26], [-8.55, 6.53, 20.57], [-6.42, 7.87, 21.26], [-6.42, 10.73, 22.54], [-6.42, 4.12, 23.26], [-8.55, 6.25, 23.47], [-6.39, 8.24, 23.87], [-4.24, 9.59, 24.5], [-6.4, 4.83, 25.69], [-8.55, 6.03, 26.75], [-6.39, 8.02, 26.83], [-4.19, 9.9, 27.08], [-6.18, 11.47, 27.45], [0.0, 2.09, 6.6], [-12.83, 11.4, 6.79], [-0.0, 5.5, 7.23], [-12.83, 15.46, 7.38], [-12.83, 8.71, 8.27], [-12.83, 11.71, 9.38], [0.0, 5.12, 10.14], [-12.83, 15.12, 10.44], [-12.83, 9.28, 10.78], [0.0, 2.68, 11.43], [-0.0, 5.54, 12.71], [-12.83, 14.8, 13.4], [-12.83, 8.94, 13.71], [-0.0, 3.07, 14.01], [-12.83, 12.34, 14.7], [-12.83, 15.2, 15.99], [-12.83, 8.6, 16.68], [-0.0, 2.74, 16.98], [-12.83, 12.73, 17.29], [0.0, 6.14, 17.98], [-12.83, 9.0, 19.26], [0.0, 2.41, 19.95], [-12.83, 12.4, 20.26], [-0.0, 6.53, 20.57], [-12.83, 15.8, 21.26], [-0.0, 2.8, 22.54], [-12.83, 12.03, 23.29], [-0.02, 6.16, 23.47], [0.0, 0.32, 23.81], [-12.83, 9.59, 24.58], [-12.83, 12.59, 25.78], [-0.09, 5.63, 26.84], [1.98, 7.76, 26.55], [-12.67, 9.87, 27.21], [0.06, 3.08, 27.36], [-2.14, 10.01, 6.6], [-2.14, 3.47, 6.79], [-4.28, 5.5, 7.23], [-2.14, 7.53, 7.38], [-0.0, 8.71, 8.27], [-2.14, 3.78, 9.38], [-4.28, 5.12, 10.14], [-2.14, 7.19, 10.44], [-2.14, 1.35, 10.78], [-4.28, 2.68, 11.43], [-4.28, 5.54, 12.71], [-2.14, 6.87, 13.4], [-0.0, 8.94, 13.71], [-4.28, 3.07, 14.01], [-2.14, 4.41, 14.7], [-2.14, 7.27, 15.99], [0.0, 8.6, 16.68], [-4.28, 2.74, 16.98], [-2.14, 4.8, 17.29], [-4.28, 6.14, 17.98], [-0.0, 9.0, 19.26], [-4.28, 2.41, 19.95], [-2.14, 4.47, 20.26], [-4.28, 6.53, 20.57], [-2.14, 7.87, 21.26], [-4.28, 2.8, 22.54], [-2.16, 4.08, 23.26], [-4.28, 6.21, 23.46], [-2.14, 8.18, 23.87], [-2.17, 1.62, 24.5], [-2.18, 4.68, 25.72], [-4.33, 5.8, 26.83], [-2.17, 7.77, 26.81], [-2.12, 1.79, 27.12], [-4.18, 3.28, 27.44], [0.45, 2.22, 39.12], [-13.05, 7.67, 39.48], [-13.05, 7.67, 36.24], [0.45, 2.22, 36.19], [0.44, 2.23, 33.25], [-13.05, 7.67, 33.01], [-13.02, 7.68, 29.59], [0.42, 2.2, 30.27], [1.52, 6.19, 39.12], [-11.98, 11.64, 39.48], [-11.98, 11.63, 36.24], [1.52, 6.18, 36.19], [1.53, 6.2, 33.18], [-11.98, 11.63, 33.17], [-12.06, 11.59, 30.18], [1.59, 6.25, 30.07], [-2.49, 7.18, 39.12], [-1.02, 4.7, 39.48], [-1.02, 4.69, 36.24], [-2.49, 7.17, 36.19], [-2.49, 7.18, 33.13], [-1.01, 4.71, 33.12], [-0.97, 4.78, 30.09], [-2.47, 7.23, 29.94], [-3.56, 3.21, 39.12], [0.05, 8.66, 39.48], [0.05, 8.66, 36.24], [-3.56, 3.21, 36.19], [-3.56, 3.23, 33.24], [0.04, 8.67, 33.13], [0.05, 8.71, 30.1], [-3.55, 3.26, 30.24], [-6.5, 8.17, 39.12], [-5.03, 5.69, 39.48], [-5.03, 5.69, 36.24], [-6.5, 8.16, 36.19], [-6.5, 8.16, 33.15], [-5.03, 5.7, 33.09], [-5.0, 5.72, 30.0], [-6.53, 8.15, 29.96], [-7.57, 4.2, 39.12], [-3.96, 9.66, 39.48], [-3.96, 9.65, 36.24], [-7.57, 4.2, 36.19], [-7.58, 4.19, 33.21], [-3.96, 9.65, 33.15], [-3.99, 9.66, 30.1], [-7.59, 4.18, 30.18], [-10.51, 9.16, 39.12], [-9.04, 6.68, 39.48], [-9.04, 6.68, 36.24], [-10.51, 9.16, 36.19], [-10.51, 9.14, 33.19], [-9.04, 6.67, 33.07], [-9.05, 6.6, 29.97], [-10.55, 9.06, 30.13], [-9.44, 13.12, 39.12], [-7.97, 10.65, 39.48], [-7.97, 10.64, 36.24], [-9.44, 13.12, 36.19], [-9.44, 13.12, 33.2], [-7.98, 10.64, 33.15], [-8.1, 10.59, 30.11], [-9.49, 13.13, 30.15]], "relaxed_positions_A": [[-10.69, 10.01, 6.6], [-8.55, 11.4, 6.79], [-10.7, 13.43, 7.23], [-10.7, 7.53, 7.38], [-8.56, 8.71, 8.27], [-8.55, 11.71, 9.38], [-10.69, 13.05, 10.14], [-10.69, 7.19, 10.44], [-8.56, 9.28, 10.78], [-10.69, 10.61, 11.43], [-10.69, 13.47, 12.71], [-10.69, 6.87, 13.4], [-8.55, 8.94, 13.71], [-10.69, 11.0, 14.01], [-8.55, 12.34, 14.7], [-10.69, 7.27, 15.99], [-8.55, 8.6, 16.68], [-10.69, 10.67, 16.98], [-8.55, 12.73, 17.29], [-10.69, 14.07, 17.98], [-8.55, 9.0, 19.26], [-10.69, 10.34, 19.95], [-8.55, 12.4, 20.26], [-10.69, 14.46, 20.57], [-10.69, 7.87, 21.26], [-10.69, 10.73, 22.54], [-8.55, 12.11, 23.21], [-10.69, 14.16, 23.55], [-10.66, 8.31, 23.82], [-8.49, 9.66, 24.47], [-8.52, 12.71, 25.75], [-10.7, 13.95, 26.62], [-10.59, 8.07, 26.7], [-8.39, 10.12, 27.01], [-10.5, 11.46, 27.53], [-6.41, 10.01, 6.6], [-6.41, 3.47, 6.79], [-8.56, 5.5, 7.23], [-6.42, 7.53, 7.38], [-4.28, 8.71, 8.27], [-6.42, 3.78, 9.38], [-8.55, 5.12, 10.14], [-6.42, 7.19, 10.44], [-4.28, 9.28, 10.78], [-6.42, 10.61, 11.43], [-8.55, 5.54, 12.71], [-6.42, 6.87, 13.4], [-4.28, 8.94, 13.71], [-6.42, 11.0, 14.01], [-6.42, 4.41, 14.7], [-6.42, 7.27, 15.99], [-4.28, 8.6, 16.68], [-6.42, 10.67, 16.98], [-6.42, 4.8, 17.29], [-8.55, 6.14, 17.98], [-4.28, 9.0, 19.26], [-6.42, 10.34, 19.95], [-6.42, 4.47, 20.26], [-8.55, 6.53, 20.57], [-6.42, 7.87, 21.26], [-6.42, 10.73, 22.54], [-6.43, 4.13, 23.24], [-8.55, 6.25, 23.53], [-6.38, 8.25, 23.83], [-4.25, 9.59, 24.51], [-6.41, 4.79, 25.73], [-8.56, 6.04, 26.71], [-6.39, 8.01, 26.88], [-4.21, 9.93, 27.07], [-6.24, 11.47, 27.47], [0.0, 2.09, 6.6], [-12.83, 11.4, 6.79], [-0.0, 5.5, 7.23], [-12.83, 15.46, 7.38], [-12.83, 8.71, 8.27], [-12.83, 11.71, 9.38], [0.0, 5.12, 10.14], [-12.83, 15.12, 10.44], [-12.83, 9.28, 10.78], [0.0, 2.68, 11.43], [0.0, 5.54, 12.71], [-12.83, 14.8, 13.4], [-12.83, 8.94, 13.71], [0.0, 3.07, 14.01], [-12.83, 12.34, 14.7], [-12.83, 15.2, 15.99], [-12.83, 8.6, 16.68], [0.0, 2.74, 16.98], [-12.83, 12.73, 17.29], [0.0, 6.14, 17.98], [-12.83, 9.0, 19.26], [0.0, 2.41, 19.95], [-12.83, 12.4, 20.26], [0.0, 6.53, 20.57], [-12.83, 15.8, 21.26], [0.0, 2.8, 22.54], [-12.83, 12.04, 23.25], [-0.01, 6.17, 23.55], [0.02, 0.34, 23.81], [-12.82, 9.62, 24.62], [-12.79, 12.58, 25.8], [-0.08, 5.73, 26.7], [2.04, 7.81, 26.64], [-12.72, 9.88, 27.23], [0.05, 3.22, 27.42], [-2.14, 10.01, 6.6], [-2.14, 3.47, 6.79], [-4.28, 5.5, 7.23], [-2.14, 7.53, 7.38], [-0.0, 8.71, 8.27], [-2.14, 3.78, 9.38], [-4.28, 5.12, 10.14], [-2.14, 7.19, 10.44], [-2.14, 1.35, 10.78], [-4.28, 2.68, 11.43], [-4.28, 5.54, 12.71], [-2.14, 6.87, 13.4], [0.0, 8.94, 13.71], [-4.28, 3.07, 14.01], [-2.14, 4.41, 14.7], [-2.14, 7.27, 15.99], [0.0, 8.6, 16.68], [-4.28, 2.74, 16.98], [-2.14, 4.8, 17.29], [-4.28, 6.14, 17.98], [0.0, 9.0, 19.26], [-4.28, 2.41, 19.95], [-2.14, 4.47, 20.26], [-4.28, 6.53, 20.57], [-2.14, 7.87, 21.26], [-4.28, 2.8, 22.54], [-2.16, 4.1, 23.24], [-4.28, 6.21, 23.52], [-2.14, 8.21, 23.83], [-2.15, 1.62, 24.53], [-2.19, 4.66, 25.74], [-4.34, 5.83, 26.78], [-2.17, 7.8, 26.85], [-2.11, 1.84, 27.12], [-4.2, 3.3, 27.44], [0.47, 2.23, 38.91], [-13.03, 7.68, 39.26], [-13.03, 7.68, 36.02], [0.47, 2.23, 35.98], [0.45, 2.23, 33.11], [-13.04, 7.67, 32.9], [-12.99, 7.7, 29.72], [0.41, 2.21, 30.21], [1.54, 6.19, 38.91], [-11.96, 11.65, 39.26], [-11.96, 11.64, 36.02], [1.54, 6.19, 35.98], [1.53, 6.2, 33.0], [-11.97, 11.64, 33.07], [-12.05, 11.57, 30.16], [1.61, 6.22, 29.95], [-2.47, 7.18, 38.91], [-1.0, 4.71, 39.26], [-1.0, 4.7, 36.02], [-2.47, 7.18, 35.98], [-2.48, 7.18, 32.83], [-1.01, 4.71, 33.04], [-0.94, 4.85, 30.09], [-2.44, 7.25, 29.79], [-3.54, 3.22, 38.91], [0.07, 8.67, 39.26], [0.07, 8.67, 36.02], [-3.54, 3.22, 35.98], [-3.56, 3.23, 33.09], [0.05, 8.68, 33.04], [0.07, 8.69, 30.07], [-3.5, 3.27, 30.16], [-6.48, 8.18, 38.91], [-5.01, 5.7, 39.26], [-5.01, 5.69, 36.02], [-6.48, 8.17, 35.98], [-6.48, 8.17, 32.98], [-5.03, 5.69, 33.01], [-4.93, 5.75, 29.98], [-6.51, 8.15, 29.91], [-7.55, 4.21, 38.91], [-3.94, 9.66, 39.26], [-3.94, 9.66, 36.02], [-7.55, 4.21, 35.98], [-7.57, 4.19, 33.06], [-3.94, 9.65, 33.05], [-3.96, 9.65, 30.08], [-7.52, 4.2, 30.1], [-10.49, 9.17, 38.91], [-9.02, 6.69, 39.26], [-9.02, 6.68, 36.02], [-10.49, 9.16, 35.98], [-10.5, 9.15, 33.05], [-9.02, 6.68, 32.96], [-9.04, 6.6, 29.91], [-10.51, 9.07, 30.06], [-9.43, 13.13, 38.91], [-7.95, 10.65, 39.26], [-7.95, 10.65, 36.02], [-9.42, 13.13, 35.98], [-9.43, 13.12, 33.04], [-7.97, 10.64, 33.03], [-8.09, 10.59, 30.06], [-9.45, 13.13, 30.09]], "largest_force_eV_per_A": 0.045}, "notes_on_the_results": {"known_limit": "Against measurements of liquid metals on crystals with a gap, this method's works of separation did worse than predicting no change. They are those of ideal, clean faces, and can be many times the measured ones, above all on diamond, SiC and nitrides. "}, "run_times": ["structure search with the learned potential PET-MAD and D3 (204 atoms): 233 s on 16 vCPUs (AMD EPYC).", "r²SCAN+rVV10 potentials and edges of a bulk crystal in our DFT code (5 atoms): 6 s on 16 vCPUs (AMD EPYC).", "HSE06 band edges of a bulk crystal in our DFT code (5 atoms): 10 s on 16 vCPUs (AMD EPYC).", "r²SCAN+rVV10 relaxation of a slab in our DFT code, 3 runs (64 to 204 atoms): 106 to 1,876 s each on 16 vCPUs (AMD EPYC).", "r²SCAN+rVV10 single point of a slab in our DFT code (204 atoms): 311 s on 60 vCPUs (Intel Xeon).", "r²SCAN+rVV10 single point of a slab in our DFT code, 2 runs (64 to 140 atoms): 70 to 224 s each on 16 vCPUs (AMD EPYC)."]}